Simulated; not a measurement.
{"formula": "MgAuAl", "space_group": "Pnma", "property": "orbital make-up of the electronic states", "method": {"name": "r²SCAN, with Löwdin's projections of the states", "program": "our DFT code", "known_error": "In our tests on 61 crystals, our DFT code and VASP agreed within 0.05 eV on a centre and 1 point on a share nine times in ten, but another choice of orbitals often changes a share by 10 to 60% of itself, and typically moves a centre by 0.1 eV, or by 0.3 for an early metal's d and 0.7 for a metal's p."}, "notes": ["Our DFT code projects the states on free atoms' orbitals, made orthogonal by Löwdin's method, and our own script averages over energy, so counts and shares are approximate.", "A shell's centre is the mean energy of the middle 80% of its filled states, over all its element's atoms, and its marks are the means around their 10% and 90% points. Its count includes its share of the bonds, so a formally empty shell has one too.", "Energies are from the Fermi level, and states are counted down to −12 eV, or −17 for Al 3p. A shell may have gaps between its marks, so its centre is a mean and needn't be a level. Weight in a distant band can pull a mark far out, and the centre too.", "Densities of states are of both spins, and are converged to about 5%, except beside narrow peaks and in dips. Those at the Fermi level are averaged over about 0.1 eV, so beside a steep edge they take in its tail.", "These states are calculated without spin–orbit coupling, which would split Au 5d."], "caution": "Some of these results are doubtful; see the notes after them.", "structure": {"cell": {"a": 6.62, "b": 4.083, "c": 7.983}, "sites": [["Mg", "4c", 0.0347, 0.25, 0.1668], ["Au", "4c", 0.2693, 0.25, 0.857], ["Al", "4c", 0.147, 0.25, 0.5501]], "relaxed_in": "r²SCAN", "starting_structure": "a guess, made by putting other elements into another crystal's structure, and relaxing or resizing it with learned potentials"}, "values": {"filled_shells": {"Au 5d": {"electrons_per_atom": 9.7, "centre_eV": -5.8, "lower_mark_eV": -6.6, "upper_mark_eV": -4.7}, "Al 3p": {"electrons_per_atom": 2.8, "centre_eV": -3.61, "lower_mark_eV": -7.5, "upper_mark_eV": -0.6}}, "states_at_the_fermi_level_per_eV_per_atom": 0.32, "mean_states_per_eV_per_atom_in_ranges_from_the_fermi_level": {"−1.5 to 0 eV": 0.32, "−0.3 to 0 eV": 0.31, "0 to 0.3 eV": 0.31, "0 to 1.5 eV": 0.27}, "shares_at_the_fermi_level_percent": {"Al 3p": 53, "Au 5d": 8, "the rest": 40}, "states_at_the_fermi_level_per_eV_per_atom_of_its_element": {"Au 5d": 0.073, "Al 3p": 0.51}}, "ground_state": {"method": "r²SCAN", "program": "our DFT code", "energy_above_hull_meV_per_atom": 0, "magnetic_order": "none"}, "notes_on_the_results": {"notes": ["Within 1.5 eV of the Fermi level the density of states, per eV and atom and averaged over about 0.1 eV, is highest (0.37) at −1.00 eV. Within 1.5 eV of the Fermi level it is lowest (0.25) at +1.15 eV.", "The rest of the states lies in shells that aren't named, such as most elements' outer s, or in no orbital, as between the atoms. At the Fermi level it is so large that the named shells are a poor description. Most metals' empty p shells aren't projected on, so their neighbours' counts and shares take in part of that weight.", "The remaining notes are on the crystal's structure and ground state.", "An estimate puts this formula's other structure higher. It rests on a stored DFT result in ABINIT's r²SCAN, shifted by a fit to the scale of our DFT code's r²SCAN. Only the shift depends on a structure that a learned potential relaxed."]}, "run_times": {"this_property": ["Our DFT code, r²SCAN single point with density of states (12 atoms, 270 k-points, 1,440-point k-mesh for the density of states): 23 s on 16 vCPUs (AMD EPYC)."]}}